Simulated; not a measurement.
{"material": "Pnnm FeSe₂(101) on P31c Ge₃N₄(10-10)", "family": "junctions of semiconductors and insulators", "design": {"substrate": "Ge3N4", "film": "FeSe2", "fit": 1}, "method": "One abrupt interface between two stoichiometric slabs in vacuum, at 0 K, with the film strained to the substrate. Indices are on the axes of each space group's standard setting. Each crystal was relaxed beforehand in r²SCAN+rVV10 in VASP. The learned potential PET-MAD ranked its faces and endings, and with D3 chose the arrangement, and but for magnetic metals and some other magnets set the film's thinning and inner displacements and each slab's far face, which DFT holds as they are. r²SCAN+rVV10 in our DFT code (PAW, 480 eV, dipole correction) relaxed up to 6 Å on each side of the interface, and the same atoms of each slab alone, for up to three pairs of endings. The values are those of the pair with the highest work of separation less the cost of its two cuts, which is the potential's less what the bare slabs gain in DFT. Band edges are those of the unstrained bulk crystals in HSE06, plus any spin–orbit shift, lined up by the atoms' potentials in each slab's middle, and followed to the interface along any field there. The spin–orbit shifts of Ge₃N₄ and FeSe₂ are from r²SCAN in VASP.", "check_against_measurements": {"summary": "The valence offsets were compared with published measurements on 103 pairs, whatever face was measured, and the conduction offsets on 40, many of them derived from measured gaps. They were 0.91 and 0.93 eV off (root mean square). Half of the valence offsets were within 0.38 eV, but 19 missed by over 1 eV, and the worst by 3.9 eV. Sorted afterwards, those with a face that is said to be made neutral by a partly filled plane, or with a warning of a field, did no better than predicting no change, and those with a gap of over 6 eV were about 1.2 eV off. The work and the dipole are unchecked. About a fifth of the library was added after this comparison: most of its magnets, ordered alloys and semimetals, every crystal of over 24 atoms, and those with Pr, Nd or a noble gas.", "properties": {"valence offset": {"bar": "missed, with a mean error in a change of 0.92 eV, against a bar of 0.35 and 1.76 for predicting no change", "least_change_taken_as_resolved": "0.95 eV"}, "conduction offset": {"bar": "missed, with a mean error in a change of 0.70 eV, against a bar of 0.35 and 1.42 for predicting no change", "least_change_taken_as_resolved": "0.95 eV"}}}, "warnings": ["Only those faces of Ge₃N₄ that have small cells were tried, so it may have one of lower energy.", "Nothing tests how far the two crystals would react in time, or whether this interface could be grown. Other faces, endings or oxygen contents can give very different values."], "caution": "Some of these results are doubtful; see the notes after them.", "substrate": {"formula": "Ge3N4", "space_group": "P31c", "lattice_lengths_A": [8.207, 8.207, 5.936], "face": "(10-10)", "cells_in_the_ending": 1, "outer_planes_before_relaxing": "Ge, GeN at 0.7 Å, N₄ at 1.3 Å, Ge at 1.8 Å (the cut goes through a plane of Ge₂, and leaves it partly filled, with Ge)", "on_the_relaxed_bare_face": "each element's outermost atom lies at a depth of 0.0 Å for Ge and 0.1 Å for N", "hse06_gap_eV": 3.82, "r2scan_rvv10_gap_without_spin_orbit_coupling_eV": 2.77, "spin_orbit_coupling_included": true, "bare_ionisation_energy_eV": 6.61, "bare_electron_affinity_eV": 2.78}, "film": {"formula": "FeSe2", "space_group": "Pnnm", "lattice_lengths_A": [4.77, 5.745, 3.572], "face": "(101)", "cells_in_the_ending": 1, "outer_planes_before_relaxing": "Se₂, Fe₂ at 0.6 Å, Se₂ at 1.2 Å, Se₂ at 2.9 Å", "on_the_relaxed_bare_face": "each element's outermost atom lies at a depth of 0.0 Å for Se and 0.8 Å for Fe", "note": "The lattice lengths are the unstrained crystal's, and the bare levels the strained film's.", "hse06_gap_eV": 1.55, "r2scan_rvv10_gap_without_spin_orbit_coupling_eV": 0.79, "spin_orbit_coupling_included": true, "bare_ionisation_energy_eV": 5.43, "bare_electron_affinity_eV": 3.87}, "fit": "3 cells of FeSe₂(101) on 2 of Ge₃N₄(10-10), with [10-1] along [0001], in 97.4 Å² and 312 atoms; the film is strained by −0.4% and −4.8% in the plane and +1.1% along its normal", "values": {"valence_offset_eV": 0.18, "conduction_offset_eV": -2.09, "work_of_separation_J_per_m2": 0.79, "shortest_distance_across_A": 1.79, "interface_dipole_eV": -1.01, "alignment": "straddling (type I), with the lower conduction edge in FeSe₂ and the higher valence edge in FeSe₂"}, "standard_errors": {}, "definitions": {"valence_offset_eV": "The film's valence edge less the substrate's.", "conduction_offset_eV": "The film's conduction edge less the substrate's.", "work_of_separation_J_per_m2": "The energy to part the interface into two relaxed slabs, with the film still strained.", "shortest_distance_across_A": "The shortest distance between an atom of the substrate and one of the film.", "interface_dipole_eV": "How far joining raises the film's levels against the substrate's, from where a common vacuum level puts them."}, "search": ["the learned potential PET-MAD, with D3's dispersion, relaxed 32 placings, and has a work of separation of 0.89 J/m² for this one", "Ge₃N₄ ends, before relaxing and in one cell of its face, in Ge, GeN at 0.7 Å, N₄ at 1.3 Å, Ge at 1.8 Å (the cut goes through a plane of Ge₂, and leaves it partly filled, with Ge)", "FeSe₂ ends, before relaxing and in one cell of its face, in Se₂, Fe₂ at 0.6 Å, Se₂ at 1.2 Å, Se₂ at 2.9 Å"], "other_endings": [], "bonding": "shortest distance across 1.79 Å (Se–N, the film's atom first); contacts within 1.17 times their covalent radii and 0.7 Å of both atoms' shortest: Se–N 1.0 per nm² at 1.79 Å, Se–Ge 1.0 per nm² at 2.34 Å, Fe–Ge 2.1 per nm² at 2.34–2.37 Å", "structure": {"cell_A": [[5.936, 0.0, 0.0], [0.0, 16.415, 0.0], [0.0, 0.0, 57.6]], "symbols": "Ge Ge N N N N N Ge Ge Ge Ge N N N N N N Ge Ge Ge Ge N N N N N Ge Ge Ge Ge N N N N N Ge Ge Ge Ge N N N N N N Ge Ge Ge Ge N N N N N Ge Ge Ge Ge N N N N N Ge Ge Ge Ge N N N N N N Ge Ge Ge Ge N N N N N Ge Ge Ge Ge N N N N N Ge Ge Ge Ge N N N N N N Ge Ge Ge Ge N N N N N Ge Ge Ge Ge N N N N N Ge Ge Ge Ge N N N N N N Ge Ge Ge Ge N N N N N Ge Ge Ge Ge N N N N N Ge Ge Ge Ge N N N N N N Ge Ge Ge Ge N N N N N Ge Ge Se Se Fe Fe Se Se Se Se Fe Fe Se Se Se Se Fe Fe Se Se Se Se Fe Fe Se Se Se Se Fe Fe Se Se Se Se Fe Fe Se Se Se Se Fe Fe Se Se Se Se Fe Fe Se Se Se Se Fe Fe Se Se Se Se Fe Fe Se Se Se Se Fe Fe Se Se Se Se Fe Fe Se Se Se Se Fe Fe Se Se Se Se Fe Fe Se Se Se Se Fe Fe Se Se Se Se Fe Fe Se Se Se Se Fe Fe Se Se Se Se Fe Fe Se Se Se Se Fe Fe Se Se Se Se Fe Fe Se Se Se Se Fe Fe Se Se Se Se Fe Fe Se Se Se Se Fe Fe Se Se Se Se Fe Fe Se Se", "substrate_atoms": 168, "positions_from_the_learned_potential_A": [[5.86, 0.8, 7.02], [2.75, 2.47, 7.72], [1.71, 1.06, 7.17], [4.51, 1.73, 7.65], [2.25, 4.08, 7.38], [0.11, 7.28, 7.61], [3.15, 6.63, 8.0], [1.81, 7.74, 8.27], [4.75, 6.83, 8.83], [4.68, 1.7, 9.57], [2.81, 4.95, 8.84], [4.6, 5.16, 9.55], [3.07, 2.53, 9.67], [1.7, 8.21, 10.04], [4.73, 8.18, 10.07], [0.21, 2.6, 10.08], [1.56, 5.28, 10.22], [5.91, 4.37, 10.55], [1.73, 1.73, 10.62], [1.75, 6.82, 11.2], [4.73, 7.85, 11.85], [0.26, 6.89, 12.26], [3.23, 6.92, 12.28], [5.56, 4.1, 12.38], [1.62, 1.78, 12.45], [4.58, 1.23, 12.77], [5.93, 2.44, 13.06], [5.93, 5.53, 13.48], [2.97, 1.42, 13.64], [2.97, 6.54, 14.07], [1.62, 5.33, 14.36], [4.58, 5.88, 14.68], [2.6, 8.21, 14.75], [0.26, 2.81, 14.84], [3.23, 2.78, 14.86], [1.76, 3.77, 15.32], [4.73, 2.71, 15.93], [4.73, 5.83, 16.51], [2.97, 0.25, 16.53], [4.58, 1.1, 16.8], [3.23, 6.72, 17.1], [1.77, 4.1, 17.12], [4.73, 4.1, 17.12], [0.26, 6.72, 17.13], [1.62, 1.1, 17.43], [5.93, 0.25, 17.7], [1.76, 5.83, 17.73], [1.76, 2.71, 18.31], [4.73, 3.77, 18.92], [0.26, 2.78, 19.37], [3.23, 2.81, 19.39], [5.56, 0.0, 19.49], [1.62, 5.88, 19.56], [4.58, 5.33, 19.88], [5.93, 6.54, 20.17], [5.93, 1.42, 20.59], [2.97, 5.53, 20.75], [2.97, 2.44, 21.18], [1.62, 1.23, 21.47], [4.58, 1.78, 21.78], [2.6, 4.1, 21.86], [0.26, 6.92, 21.95], [3.23, 6.89, 21.97], [1.76, 7.87, 22.41], [4.73, 6.82, 23.03], [4.72, 1.72, 23.64], [2.96, 4.36, 23.69], [4.54, 5.3, 24.07], [3.18, 2.6, 24.14], [1.72, 16.36, 24.18], [4.66, 16.38, 24.13], [0.13, 2.56, 24.56], [1.65, 5.2, 24.65], [5.85, 4.92, 25.44], [1.75, 1.67, 24.74], [1.79, 6.88, 25.36], [4.79, 7.78, 25.86], [0.18, 6.66, 26.21], [3.12, 7.28, 26.54], [5.53, 4.03, 27.01], [1.55, 1.58, 26.57], [4.53, 1.06, 26.69], [5.79, 2.34, 26.51], [2.88, 0.75, 27.52], [5.86, 9.01, 7.02], [2.75, 10.67, 7.72], [1.71, 9.27, 7.17], [4.51, 9.94, 7.65], [2.25, 12.29, 7.38], [0.11, 15.49, 7.61], [3.15, 14.84, 8.0], [1.81, 15.95, 8.27], [4.75, 15.03, 8.83], [4.68, 9.91, 9.57], [2.81, 13.16, 8.84], [4.6, 13.37, 9.55], [3.07, 10.74, 9.67], [1.7, 0.0, 10.04], [4.73, 16.39, 10.07], [0.21, 10.81, 10.08], [1.56, 13.49, 10.22], [5.91, 12.58, 10.55], [1.73, 9.93, 10.62], [1.75, 15.02, 11.2], [4.73, 16.06, 11.85], [0.26, 15.09, 12.26], [3.23, 15.12, 12.28], [5.56, 12.31, 12.38], [1.62, 9.98, 12.45], [4.58, 9.43, 12.77], [5.93, 10.64, 13.06], [5.93, 13.73, 13.48], [2.97, 9.63, 13.64], [2.97, 14.75, 14.07], [1.62, 13.54, 14.36], [4.58, 14.09, 14.68], [2.6, 16.41, 14.75], [0.26, 11.02, 14.84], [3.23, 10.99, 14.86], [1.76, 11.97, 15.32], [4.73, 10.92, 15.93], [4.73, 14.04, 16.51], [2.97, 8.45, 16.53], [4.58, 9.31, 16.8], [3.23, 14.92, 17.1], [1.77, 12.31, 17.12], [4.73, 12.31, 17.12], [0.26, 14.92, 17.13], [1.62, 9.31, 17.43], [5.93, 8.45, 17.7], [1.76, 14.04, 17.73], [1.76, 10.92, 18.31], [4.73, 11.97, 18.92], [0.26, 10.99, 19.37], [3.23, 11.02, 19.39], [5.56, 8.21, 19.49], [1.62, 14.09, 19.56], [4.58, 13.54, 19.88], [5.93, 14.75, 20.17], [5.93, 9.63, 20.59], [2.97, 13.73, 20.75], [2.97, 10.64, 21.18], [1.62, 9.43, 21.47], [4.58, 9.98, 21.78], [2.6, 12.31, 21.86], [0.26, 15.12, 21.95], [3.23, 15.09, 21.97], [1.76, 16.06, 22.41], [4.72, 14.98, 23.03], [4.68, 10.04, 23.65], [2.93, 12.58, 23.67], [4.51, 13.45, 24.05], [3.12, 10.83, 24.17], [1.7, 8.29, 24.16], [4.7, 8.27, 24.11], [0.09, 11.02, 24.4], [1.64, 13.37, 24.68], [5.87, 12.83, 25.24], [1.59, 10.04, 24.72], [1.67, 15.03, 25.48], [4.66, 15.85, 25.89], [0.04, 14.67, 26.25], [3.01, 15.43, 26.66], [5.58, 12.1, 27.22], [1.55, 9.97, 26.57], [4.63, 9.4, 26.74], [0.03, 10.29, 27.6], [2.92, 9.01, 27.2], [4.13, 6.03, 50.58], [1.16, 4.69, 50.57], [3.28, 4.06, 49.81], [0.31, 6.67, 49.8], [2.49, 7.44, 49.39], [5.46, 8.75, 49.39], [0.22, 6.02, 47.67], [3.19, 4.71, 47.68], [5.32, 4.0, 47.08], [2.35, 6.73, 47.08], [4.5, 7.44, 46.45], [1.53, 8.76, 46.45], [2.31, 6.03, 44.83], [5.27, 4.7, 44.83], [1.49, 4.0, 44.2], [4.46, 6.73, 44.2], [0.68, 7.44, 43.57], [3.65, 8.77, 43.56], [4.44, 6.03, 41.94], [1.47, 4.7, 41.93], [3.62, 4.0, 41.3], [0.65, 6.73, 41.31], [2.81, 7.44, 40.67], [5.78, 8.77, 40.67], [0.64, 6.03, 39.05], [3.6, 4.7, 39.04], [5.76, 4.0, 38.41], [2.79, 6.73, 38.41], [4.94, 7.44, 37.78], [1.97, 8.77, 37.78], [2.77, 6.03, 36.15], [5.73, 4.7, 36.15], [1.95, 4.0, 35.52], [4.92, 6.73, 35.52], [1.14, 7.44, 34.89], [4.11, 8.77, 34.89], [4.9, 6.0, 33.29], [1.92, 4.69, 33.26], [4.08, 3.98, 32.64], [1.11, 6.72, 32.65], [3.25, 7.43, 32.12], [0.27, 8.77, 32.06], [1.0, 6.01, 30.34], [3.97, 4.67, 30.36], [0.21, 3.95, 29.77], [3.21, 6.78, 30.0], [5.29, 7.44, 29.25], [2.32, 8.75, 29.45], [4.13, 11.51, 50.58], [1.16, 10.16, 50.57], [3.28, 9.53, 49.81], [0.31, 12.14, 49.8], [2.49, 12.91, 49.39], [5.46, 14.22, 49.39], [0.22, 11.49, 47.67], [3.19, 10.18, 47.68], [5.32, 9.47, 47.08], [2.35, 12.2, 47.08], [4.5, 12.91, 46.45], [1.53, 14.23, 46.45], [2.31, 11.5, 44.83], [5.27, 10.17, 44.83], [1.49, 9.47, 44.2], [4.46, 12.2, 44.2], [0.68, 12.91, 43.57], [3.65, 14.24, 43.56], [4.44, 11.5, 41.94], [1.47, 10.17, 41.93], [3.62, 9.47, 41.3], [0.65, 12.2, 41.31], [2.81, 12.91, 40.67], [5.78, 14.24, 40.67], [0.64, 11.5, 39.05], [3.6, 10.17, 39.04], [5.76, 9.47, 38.41], [2.79, 12.2, 38.41], [4.94, 12.91, 37.78], [1.97, 14.24, 37.78], [2.77, 11.5, 36.15], [5.73, 10.17, 36.15], [1.95, 9.47, 35.52], [4.92, 12.2, 35.52], [1.14, 12.91, 34.89], [4.11, 14.24, 34.89], [4.89, 11.52, 33.27], [1.91, 10.18, 33.27], [4.07, 9.48, 32.67], [1.09, 12.22, 32.6], [3.23, 12.92, 31.98], [0.24, 14.23, 31.94], [1.03, 11.54, 30.34], [4.05, 10.25, 30.41], [0.22, 9.5, 29.83], [3.17, 12.24, 29.81], [5.26, 12.93, 28.85], [2.29, 14.18, 29.14], [4.13, 0.56, 50.58], [1.16, 15.63, 50.57], [3.28, 15.0, 49.81], [0.31, 1.19, 49.8], [2.49, 1.97, 49.39], [5.46, 3.28, 49.39], [0.22, 0.55, 47.67], [3.19, 15.65, 47.68], [5.32, 14.94, 47.08], [2.35, 1.26, 47.08], [4.5, 1.97, 46.45], [1.53, 3.28, 46.45], [2.31, 0.56, 44.83], [5.27, 15.64, 44.83], [1.49, 14.94, 44.2], [4.46, 1.26, 44.2], [0.68, 1.96, 43.57], [3.65, 3.3, 43.56], [4.44, 0.56, 41.94], [1.47, 15.64, 41.93], [3.62, 14.94, 41.3], [0.65, 1.26, 41.31], [2.81, 1.96, 40.67], [5.78, 3.3, 40.67], [0.64, 0.56, 39.05], [3.6, 15.64, 39.04], [5.76, 14.94, 38.41], [2.79, 1.26, 38.41], [4.94, 1.96, 37.78], [1.97, 3.3, 37.78], [2.77, 0.56, 36.15], [5.73, 15.64, 36.15], [1.95, 14.94, 35.52], [4.92, 1.26, 35.52], [1.14, 1.96, 34.89], [4.11, 3.3, 34.89], [4.87, 0.55, 33.26], [1.91, 15.64, 33.25], [4.06, 14.94, 32.6], [1.1, 1.26, 32.64], [3.23, 1.96, 32.03], [0.28, 3.29, 31.99], [1.0, 0.52, 30.38], [3.95, 15.62, 30.28], [0.21, 14.88, 29.74], [3.14, 1.28, 29.8], [5.3, 1.93, 29.31], [2.37, 3.34, 29.08]], "relaxed_positions_A": [[5.86, 0.8, 7.02], [2.75, 2.47, 7.72], [1.71, 1.06, 7.17], [4.51, 1.73, 7.65], [2.25, 4.08, 7.38], [0.11, 7.28, 7.61], [3.15, 6.63, 8.0], [1.81, 7.74, 8.27], [4.75, 6.83, 8.83], [4.68, 1.7, 9.57], [2.81, 4.95, 8.84], [4.6, 5.16, 9.55], [3.07, 2.53, 9.67], [1.7, 8.21, 10.04], [4.73, 8.18, 10.07], [0.21, 2.6, 10.08], [1.56, 5.28, 10.22], [5.91, 4.37, 10.55], [1.73, 1.73, 10.62], [1.75, 6.82, 11.2], [4.73, 7.85, 11.85], [0.26, 6.89, 12.26], [3.23, 6.92, 12.28], [5.56, 4.1, 12.38], [1.62, 1.78, 12.45], [4.58, 1.23, 12.77], [5.93, 2.44, 13.06], [5.93, 5.53, 13.48], [2.97, 1.42, 13.64], [2.97, 6.54, 14.07], [1.62, 5.33, 14.36], [4.58, 5.88, 14.68], [2.6, 8.21, 14.75], [0.26, 2.81, 14.84], [3.23, 2.78, 14.86], [1.76, 3.77, 15.32], [4.73, 2.71, 15.93], [4.73, 5.83, 16.51], [2.97, 0.25, 16.53], [4.58, 1.1, 16.8], [3.23, 6.72, 17.1], [1.77, 4.1, 17.12], [4.73, 4.1, 17.12], [0.26, 6.72, 17.13], [1.62, 1.1, 17.43], [5.93, 0.25, 17.7], [1.76, 5.83, 17.73], [1.76, 2.71, 18.31], [4.73, 3.77, 18.92], [0.26, 2.78, 19.37], [3.23, 2.81, 19.39], [5.56, 0.0, 19.49], [1.62, 5.88, 19.56], [4.58, 5.33, 19.88], [5.93, 6.54, 20.17], [5.93, 1.42, 20.59], [2.97, 5.53, 20.75], [2.97, 2.44, 21.18], [1.62, 1.23, 21.47], [4.58, 1.78, 21.78], [2.6, 4.1, 21.86], [0.26, 6.92, 21.95], [3.23, 6.89, 21.97], [1.76, 7.88, 22.41], [4.73, 6.83, 23.03], [4.73, 1.73, 23.62], [2.95, 4.37, 23.69], [4.52, 5.32, 24.1], [3.21, 2.61, 24.17], [1.75, 16.35, 24.18], [4.7, 16.4, 24.18], [0.16, 2.54, 24.56], [1.64, 5.21, 24.65], [5.83, 4.95, 25.44], [1.79, 1.66, 24.73], [1.8, 6.88, 25.37], [4.79, 7.79, 25.87], [0.19, 6.67, 26.22], [3.12, 7.28, 26.56], [5.51, 4.02, 27.0], [1.59, 1.58, 26.56], [4.69, 1.0, 26.9], [5.82, 2.36, 26.47], [2.89, 0.74, 27.54], [5.86, 9.01, 7.02], [2.75, 10.67, 7.72], [1.71, 9.27, 7.17], [4.51, 9.94, 7.65], [2.25, 12.29, 7.38], [0.11, 15.49, 7.61], [3.15, 14.84, 8.0], [1.81, 15.95, 8.27], [4.75, 15.03, 8.83], [4.68, 9.91, 9.57], [2.81, 13.16, 8.84], [4.6, 13.37, 9.55], [3.07, 10.74, 9.67], [1.7, 0.0, 10.04], [4.73, 16.39, 10.07], [0.21, 10.81, 10.08], [1.56, 13.49, 10.22], [5.91, 12.58, 10.55], [1.73, 9.93, 10.62], [1.75, 15.02, 11.2], [4.73, 16.06, 11.85], [0.26, 15.09, 12.26], [3.23, 15.12, 12.28], [5.56, 12.31, 12.38], [1.62, 9.98, 12.45], [4.58, 9.43, 12.77], [5.93, 10.64, 13.06], [5.93, 13.73, 13.48], [2.97, 9.63, 13.64], [2.97, 14.75, 14.07], [1.62, 13.54, 14.36], [4.58, 14.09, 14.68], [2.6, 16.41, 14.75], [0.26, 11.02, 14.84], [3.23, 10.99, 14.86], [1.76, 11.97, 15.32], [4.73, 10.92, 15.93], [4.73, 14.04, 16.51], [2.97, 8.45, 16.53], [4.58, 9.31, 16.8], [3.23, 14.92, 17.1], [1.77, 12.31, 17.12], [4.73, 12.31, 17.12], [0.26, 14.92, 17.13], [1.62, 9.31, 17.43], [5.93, 8.45, 17.7], [1.76, 14.04, 17.73], [1.76, 10.92, 18.31], [4.73, 11.97, 18.92], [0.26, 10.99, 19.37], [3.23, 11.02, 19.39], [5.56, 8.21, 19.49], [1.62, 14.09, 19.56], [4.58, 13.54, 19.88], [5.93, 14.75, 20.17], [5.93, 9.63, 20.59], [2.97, 13.73, 20.75], [2.97, 10.64, 21.18], [1.62, 9.43, 21.47], [4.58, 9.98, 21.78], [2.6, 12.31, 21.86], [0.26, 15.12, 21.95], [3.23, 15.09, 21.97], [1.76, 16.06, 22.4], [4.72, 15.02, 23.02], [4.67, 10.04, 23.64], [2.95, 12.57, 23.64], [4.52, 13.47, 24.01], [3.12, 10.84, 24.18], [1.72, 8.3, 24.17], [4.73, 8.28, 24.13], [0.09, 11.04, 24.41], [1.68, 13.38, 24.66], [5.89, 12.85, 25.11], [1.59, 10.04, 24.76], [1.71, 15.02, 25.47], [4.73, 15.84, 25.93], [0.08, 14.6, 26.23], [3.05, 15.47, 26.64], [5.5, 12.07, 27.42], [1.54, 9.97, 26.6], [4.61, 9.4, 26.76], [0.02, 10.25, 27.67], [2.91, 9.01, 27.22], [4.1, 6.0, 50.61], [1.13, 4.66, 50.61], [3.25, 4.03, 49.84], [0.28, 6.64, 49.84], [2.46, 7.41, 49.43], [5.43, 8.72, 49.42], [0.19, 5.99, 47.71], [3.15, 4.68, 47.71], [5.28, 3.97, 47.12], [2.31, 6.7, 47.12], [4.46, 7.41, 46.49], [1.5, 8.73, 46.49], [2.27, 6.0, 44.87], [5.24, 4.67, 44.86], [1.46, 3.97, 44.23], [4.42, 6.7, 44.23], [0.64, 7.4, 43.6], [3.61, 8.74, 43.6], [4.41, 6.0, 41.97], [1.44, 4.67, 41.97], [3.59, 3.97, 41.34], [0.62, 6.7, 41.34], [2.78, 7.4, 40.71], [5.75, 8.74, 40.71], [0.6, 6.0, 39.08], [3.57, 4.67, 39.08], [5.72, 3.97, 38.45], [2.75, 6.7, 38.45], [4.91, 7.4, 37.82], [1.94, 8.74, 37.82], [2.74, 6.0, 36.19], [5.7, 4.67, 36.19], [1.92, 3.97, 35.56], [4.89, 6.7, 35.56], [1.1, 7.4, 34.93], [4.07, 8.74, 34.93], [4.88, 5.98, 33.32], [1.91, 4.67, 33.29], [4.06, 3.96, 32.67], [1.09, 6.69, 32.7], [3.23, 7.4, 32.12], [0.26, 8.72, 32.11], [1.0, 5.97, 30.37], [3.96, 4.65, 30.38], [0.2, 3.91, 29.73], [3.22, 6.74, 29.98], [5.28, 7.4, 29.23], [2.32, 8.71, 29.46], [4.1, 11.47, 50.61], [1.13, 10.13, 50.61], [3.25, 9.5, 49.84], [0.28, 12.11, 49.84], [2.46, 12.88, 49.43], [5.43, 14.19, 49.42], [0.19, 11.46, 47.71], [3.15, 10.15, 47.71], [5.28, 9.44, 47.12], [2.31, 12.17, 47.12], [4.46, 12.88, 46.49], [1.5, 14.2, 46.49], [2.27, 11.47, 44.87], [5.24, 10.14, 44.86], [1.46, 9.44, 44.23], [4.42, 12.17, 44.23], [0.64, 12.88, 43.6], [3.61, 14.21, 43.6], [4.41, 11.47, 41.97], [1.44, 10.14, 41.97], [3.59, 9.44, 41.34], [0.62, 12.17, 41.34], [2.78, 12.88, 40.71], [5.75, 14.21, 40.71], [0.6, 11.47, 39.08], [3.57, 10.14, 39.08], [5.72, 9.44, 38.45], [2.75, 12.17, 38.45], [4.91, 12.88, 37.82], [1.94, 14.21, 37.82], [2.74, 11.47, 36.19], [5.7, 10.14, 36.19], [1.92, 9.44, 35.56], [4.89, 12.17, 35.56], [1.1, 12.88, 34.93], [4.07, 14.21, 34.93], [4.87, 11.48, 33.31], [1.89, 10.16, 33.31], [4.06, 9.45, 32.71], [1.08, 12.19, 32.66], [3.21, 12.9, 32.03], [0.22, 14.19, 31.99], [1.02, 11.48, 30.4], [4.05, 10.19, 30.47], [0.22, 9.44, 29.89], [3.2, 12.19, 29.87], [5.27, 12.87, 29.0], [2.29, 14.13, 29.13], [4.1, 0.53, 50.61], [1.13, 15.6, 50.61], [3.25, 14.97, 49.84], [0.28, 1.16, 49.84], [2.46, 1.94, 49.43], [5.43, 3.25, 49.42], [0.19, 0.51, 47.71], [3.15, 15.62, 47.71], [5.28, 14.91, 47.12], [2.31, 1.22, 47.12], [4.46, 1.94, 46.49], [1.5, 3.25, 46.49], [2.27, 0.53, 44.87], [5.24, 15.61, 44.86], [1.46, 14.91, 44.23], [4.42, 1.23, 44.23], [0.64, 1.93, 43.6], [3.61, 3.26, 43.6], [4.41, 0.53, 41.97], [1.44, 15.61, 41.97], [3.59, 14.91, 41.34], [0.62, 1.23, 41.34], [2.78, 1.93, 40.71], [5.75, 3.26, 40.71], [0.6, 0.53, 39.08], [3.57, 15.61, 39.08], [5.72, 14.91, 38.45], [2.75, 1.23, 38.45], [4.91, 1.93, 37.82], [1.94, 3.26, 37.82], [2.74, 0.53, 36.19], [5.7, 15.61, 36.19], [1.92, 14.91, 35.56], [4.89, 1.23, 35.56], [1.1, 1.93, 34.93], [4.07, 3.26, 34.93], [4.85, 0.52, 33.29], [1.89, 15.61, 33.29], [4.04, 14.91, 32.63], [1.06, 1.23, 32.68], [3.2, 1.94, 32.07], [0.25, 3.26, 32.02], [1.01, 0.48, 30.41], [3.95, 15.59, 30.28], [0.23, 14.86, 29.78], [3.13, 1.26, 29.82], [5.22, 1.94, 29.38], [2.36, 3.33, 29.04]], "largest_force_eV_per_A": 0.066}, "notes_on_the_results": {"warnings": ["The slab of Ge₃N₄ carries a field, by which its levels are put 0.24 eV higher at the interface than in its middle. The values are less sure for that.", "Alone, the slab of Ge₃N₄ has states deep in its gap, as a face that isn't fully reconstructed does. Its bare levels, the dipole and the work may therefore be far from a real surface's, and so may the line-up where the crystals hardly bond.", "The crystals have begun to react or mix, and the values include that. These atoms have lost at least half of their shortest bonds to their own crystal, and are bonded to the other: 1 N of Ge₃N₄ (from Ge to Se).", "The comparison with measurements had no search of the whole zone, and took every spin–orbit shift from r²SCAN, so it doesn't test how the edges of FeSe₂ are found here."]}, "run_times": ["structure search with the learned potential PET-MAD and D3 (312 atoms): 1,223 s on 16 vCPUs (AMD EPYC).", "r²SCAN+rVV10 potentials and edges of a bulk crystal in our DFT code, 2 runs (6 to 28 atoms): 6 to 26 s each on 16 vCPUs (AMD EPYC).", "HSE06 band edges of a bulk crystal in our DFT code (28 atoms): 16 s on 60 vCPUs (AMD EPYC).", "HSE06 band edges of a bulk crystal in our DFT code (6 atoms): 12 s on 16 vCPUs (AMD EPYC).", "r²SCAN+rVV10 relaxation of a slab in our DFT code (312 atoms): 3,455 s on 60 vCPUs (Intel Xeon).", "r²SCAN+rVV10 single point of a slab in our DFT code (312 atoms): 938 s on 60 vCPUs (Intel Xeon).", "r²SCAN+rVV10 relaxation of a slab in our DFT code, 2 runs (144 to 168 atoms): 389 to 929 s each on 16 vCPUs (AMD EPYC, Intel Xeon).", "r²SCAN+rVV10 single point of a slab in our DFT code, 2 runs (144 to 168 atoms): 101 to 311 s each on 16 vCPUs (AMD EPYC, Intel Xeon).", "HSE06 band edges of Ge₃N₄, at listed points and over the zone, in our DFT code (28 atoms): 27 s on 16 vCPUs (AMD EPYC).", "HSE06 band edges of FeSe₂, at listed points and over the zone, in our DFT code (6 atoms): 11 s on 16 vCPUs (AMD EPYC)."]}